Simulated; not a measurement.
{"material": "Fm-3m Au(110) on Fd-3m MgAl₂O₄(110)", "family": "metals on semiconductors and insulators", "design": {"substrate": "MgAl2O4", "film": "Au", "fit": 1}, "method": "One abrupt interface between two stoichiometric slabs in vacuum, at 0 K, with the film strained to the substrate. Indices are on the axes of each space group's standard setting. Each crystal was relaxed beforehand in r²SCAN+rVV10 in VASP. The learned potential PET-MAD ranked its faces and endings, and with D3 chose the arrangement, and but for magnetic metals and some other magnets set the film's thinning and inner displacements and each slab's far face, which DFT holds as they are. r²SCAN+rVV10 in our DFT code (PAW, 480 eV, dipole correction) relaxed up to 6 Å on each side of the interface, and the same atoms of each slab alone, for up to three pairs of endings. The values are those of the pair with the highest work of separation less the cost of its two cuts, which is the potential's less what the bare slabs gain in DFT. Band edges are those of the unstrained bulk crystals in HSE06, plus any spin–orbit shift from r²SCAN in VASP, lined up by the atoms' potentials in each slab's middle, and followed to the interface along any field there.", "check_against_measurements": {"summary": "The barriers were compared with published measurements on 249 pairs, whatever face was measured and with a pair's two barriers related by its measured gap, and were 0.45 eV off for electrons and 0.53 for holes (root mean square), with the largest misses on wide gaps. Their differences between two substrates under one metal beat predicting none, though for electrons only narrowly without the gaps of over 5 eV, but those between two metals on one substrate didn't: they were 0.44 eV off against 0.38, though 70% of those measured at 0.2 eV or more had the right sign. The works were compared with those of 62 pairs, mostly from liquid drops on ceramics or glass and then raised by 28% (the median by which the solid metals' calculated surface energies exceed their liquids' measured surface tensions), and were 0.76 J/m² too high on average, most of all on nitrides, SiC and diamond, and their differences were worse than predicting none (1.04 against 0.54 J/m²). The dipole is unchecked. Where two metals' barriers were calculated to differ by 0.65 eV or more, the measured difference was typically a third of that, so a ranking of metals is the calculation's, and may not hold in real contacts. The 25 electron barriers that were calculated at 0.6 eV or less, with 1.5 eV or more for holes, were 0.5 eV too low on average. About a fifth of the library was added after this comparison: most of its magnets, ordered alloys and semimetals, every crystal of over 24 atoms, and those with Pr, Nd or a noble gas. Eleven electron barriers with those metals, seven of them Cr's, were then 0.77 eV off, or 0.43 without Cr on BN, which was 2.2 eV too low. Three more were stopped unfinished.", "properties": {"electron barrier": {"bar": "missed, with an error in a change of substrate of 0.63 eV, against a bar of 0.40 and 1.31 for predicting no change", "least_change_taken_as_resolved": "0.65 eV"}, "hole barrier": {"bar": "missed, with an error in a change of substrate of 0.80 eV, against a bar of 0.40 and 1.71 for predicting no change", "least_change_taken_as_resolved": "0.8 eV"}}, "failed": {"a barrier's change between two metals on one substrate": "an error of 0.44 eV, against a bar of 0.40 and 0.38 for predicting no change", "work of separation": "an error in a change of 1.04 J/m², against a bar of 0.45 and 0.54 for predicting no change"}}, "known_limit": "Against measurements of liquid metals on crystals with a gap, this method's works of separation did worse than predicting no change. They are those of ideal, clean faces, and can be many times the measured ones, above all on diamond, SiC and nitrides. Our DFT code often warns that a k-mesh, which is shifted off Γ, lacks the crystal's symmetry. For 107 bulk crystals with that warning, the HSE06 gaps were within 0.1 eV of VASP's. Its effect on the slabs is untested.", "warnings": ["Nothing tests how far the two crystals would react in time, or whether this interface could be grown. Other faces, endings or oxygen contents can give very different values."], "caution": "Some of these results are doubtful; see the notes after them.", "substrate": {"formula": "MgAl2O4", "space_group": "Fd-3m", "lattice_lengths_A": [8.062, 8.062, 8.062], "face": "(110)", "cells_in_the_ending": 1, "outer_planes_before_relaxing": "AlO, O at 0.3 Å, Mg₂Al₂O₄ at 1.6 Å, Al₂O₂ at 2.9 Å (the cut goes through a plane of Al₂O₂, and leaves it partly filled, with AlO)", "on_the_relaxed_bare_face": "each element's outermost atom lies at a depth of 0.0 Å for O, 0.3 Å for Al and 1.2 Å for Mg", "hse06_gap_eV": 7.27, "r2scan_rvv10_gap_without_spin_orbit_coupling_eV": 6.22, "spin_orbit_coupling_included": false, "bare_ionisation_energy_eV": 8.0, "bare_electron_affinity_eV": 0.73}, "film": {"formula": "Au", "space_group": "Fm-3m", "lattice_lengths_A": [4.112, 4.112, 4.112], "face": "(110)", "cells_in_the_ending": 1, "outer_planes_before_relaxing": "Au, Au at 1.5 Å, Au at 2.9 Å", "note": "The lattice lengths are the unstrained crystal's, and the bare levels the strained film's.", "bare_work_function_eV": 5.07}, "fit": "4 cells of Au(110) on 1 of MgAl₂O₄(110), with [1-10] along [1-10], in 46.0 Å² and 130 atoms; the film is strained by −2.0% and −2.0% in the plane and +3.2% along its normal", "values": {"electron_barrier_eV": 3.99, "hole_barrier_eV": 3.28, "work_of_separation_J_per_m2": 0.81, "shortest_distance_across_A": 2.21, "interface_dipole_eV": 0.35}, "standard_errors": {}, "definitions": {"electron_barrier_eV": "The substrate's conduction edge less the Fermi level.", "hole_barrier_eV": "The Fermi level less the substrate's valence edge.", "work_of_separation_J_per_m2": "The energy to part the interface into two relaxed slabs, with the film still strained.", "shortest_distance_across_A": "The shortest distance between an atom of the substrate and one of the film.", "interface_dipole_eV": "How far joining raises the film's levels against the substrate's, from where a common vacuum level puts them."}, "search": ["the learned potential PET-MAD, with D3's dispersion, relaxed 32 placings, and has a work of separation of 0.87 J/m² for this one", "MgAl₂O₄ ends, before relaxing and in one cell of its face, in AlO, O at 0.3 Å, Mg₂Al₂O₄ at 1.6 Å, Al₂O₂ at 2.9 Å (the cut goes through a plane of Al₂O₂, and leaves it partly filled, with AlO)"], "other_endings": [], "bonding": "shortest distance across 2.21 Å (Au–O, the film's atom first); contacts within 1.17 times their covalent radii and 0.7 Å of both atoms' shortest: Au–O 2.2 per nm² at 2.21 Å, Au–Al 4.4 per nm² at 2.62–2.98 Å", "structure": {"cell_A": [[5.7, 0.0, 0.0], [0.0, 8.062, 0.0], [0.0, 0.0, 46.08]], "symbols": "O Al O Mg Mg Al Al O O O O O O Al Al O O Mg Mg Al Al O O O O O O Al Al O O Mg Mg Al Al O O O O O O Al Al O O Mg Mg Al Al O O O O O O Al Al O O Mg Mg Al Al O O O O O O Al Al O O Mg Mg Al Al O O O O O O Al Al O O Mg Mg Al Al O O O O O Al O Au Au Au Au Au Au Au Au Au Au Au Au Au Au Au Au Au Au Au Au Au Au Au Au Au Au Au Au Au Au Au Au", "substrate_atoms": 98, "positions_from_the_learned_potential_A": [[3.7, 4.55, 7.01], [3.01, 3.0, 7.34], [2.93, 1.2, 7.22], [2.95, 5.98, 8.21], [5.48, 4.13, 8.26], [1.57, 0.89, 8.49], [4.17, 0.88, 8.63], [4.21, 2.74, 8.68], [4.38, 7.2, 8.53], [1.48, 2.97, 8.27], [1.4, 7.17, 8.42], [2.78, 1.15, 9.83], [0.07, 0.91, 9.55], [0.06, 6.99, 9.7], [2.87, 3.04, 9.98], [2.86, 4.9, 9.96], [0.0, 5.12, 9.93], [0.01, 1.99, 11.21], [2.85, 7.97, 11.32], [4.29, 5.06, 11.25], [1.42, 5.05, 11.24], [1.26, 6.92, 11.24], [1.56, 3.14, 11.27], [4.46, 6.94, 11.26], [4.14, 3.13, 11.32], [5.7, 5.15, 12.53], [2.85, 4.93, 12.53], [2.85, 3.02, 12.68], [5.7, 7.05, 12.68], [0.0, 0.9, 12.83], [2.85, 1.12, 12.83], [2.85, 6.05, 14.1], [5.7, 4.03, 14.1], [1.43, 1.01, 14.1], [4.28, 1.01, 14.1], [4.12, 2.91, 14.1], [4.43, 7.16, 14.1], [1.58, 2.91, 14.1], [1.27, 7.16, 14.1], [2.85, 1.12, 15.38], [5.7, 0.9, 15.38], [0.0, 7.05, 15.53], [2.85, 3.02, 15.53], [2.85, 4.93, 15.68], [5.7, 5.15, 15.68], [5.7, 2.02, 16.96], [2.85, 0.0, 16.96], [4.28, 5.04, 16.96], [1.43, 5.04, 16.96], [1.27, 6.95, 16.96], [1.58, 3.13, 16.96], [4.43, 6.95, 16.96], [4.12, 3.13, 16.96], [0.0, 5.15, 18.23], [2.85, 4.93, 18.23], [2.85, 3.02, 18.38], [0.0, 7.05, 18.38], [5.7, 0.9, 18.53], [2.85, 1.12, 18.53], [2.85, 6.05, 19.81], [0.0, 4.03, 19.81], [1.43, 1.01, 19.81], [4.28, 1.01, 19.81], [4.12, 2.91, 19.81], [4.43, 7.16, 19.81], [1.58, 2.91, 19.81], [1.27, 7.16, 19.81], [2.85, 1.12, 21.08], [0.0, 0.9, 21.08], [0.0, 7.05, 21.23], [2.85, 3.02, 21.23], [2.85, 4.93, 21.38], [0.0, 5.15, 21.38], [0.0, 2.01, 22.68], [2.85, 7.97, 22.59], [4.28, 5.05, 22.66], [1.42, 5.04, 22.67], [1.26, 6.92, 22.65], [1.57, 3.15, 22.64], [4.45, 6.94, 22.64], [4.13, 3.14, 22.61], [5.7, 5.11, 23.98], [2.86, 4.92, 23.94], [2.85, 3.06, 23.99], [0.04, 6.98, 24.18], [0.06, 0.93, 24.33], [2.79, 1.16, 24.05], [2.92, 6.03, 25.61], [5.54, 4.1, 25.67], [1.56, 0.89, 25.36], [4.17, 0.9, 25.26], [4.2, 2.75, 25.32], [4.37, 7.22, 25.35], [1.56, 2.99, 25.58], [1.37, 7.17, 25.44], [2.89, 1.1, 26.61], [3.0, 2.98, 26.7], [3.71, 4.64, 26.82], [5.38, 7.81, 39.07], [3.96, 1.76, 37.72], [5.38, 7.81, 36.12], [3.95, 1.77, 34.64], [5.38, 7.8, 33.12], [3.96, 1.77, 31.66], [5.4, 7.81, 30.03], [4.02, 1.84, 28.8], [5.38, 3.78, 39.07], [3.96, 5.8, 37.72], [5.38, 3.78, 36.12], [3.95, 5.8, 34.64], [5.38, 3.79, 33.12], [3.96, 5.82, 31.59], [5.4, 3.86, 30.09], [3.97, 5.94, 28.58], [2.53, 7.81, 39.07], [1.11, 1.76, 37.72], [2.53, 7.81, 36.12], [1.1, 1.77, 34.64], [2.53, 7.8, 33.13], [1.11, 1.74, 31.64], [2.53, 7.83, 30.05], [1.11, 1.88, 28.7], [2.53, 3.78, 39.07], [1.11, 5.8, 37.72], [2.53, 3.78, 36.12], [1.1, 5.8, 34.64], [2.53, 3.79, 33.12], [1.11, 5.81, 31.62], [2.54, 3.85, 30.08], [1.11, 5.81, 28.61]], "relaxed_positions_A": [[3.7, 4.55, 7.01], [3.01, 3.0, 7.34], [2.93, 1.2, 7.22], [2.95, 5.98, 8.21], [5.48, 4.13, 8.26], [1.57, 0.89, 8.49], [4.17, 0.88, 8.63], [4.21, 2.74, 8.68], [4.38, 7.2, 8.53], [1.48, 2.97, 8.27], [1.4, 7.17, 8.42], [2.78, 1.15, 9.83], [0.07, 0.91, 9.55], [0.06, 6.99, 9.7], [2.87, 3.04, 9.98], [2.86, 4.9, 9.96], [0.0, 5.12, 9.93], [0.01, 1.99, 11.21], [2.85, 7.97, 11.32], [4.29, 5.06, 11.25], [1.42, 5.05, 11.24], [1.26, 6.92, 11.24], [1.56, 3.14, 11.27], [4.46, 6.94, 11.26], [4.14, 3.13, 11.32], [5.7, 5.15, 12.53], [2.85, 4.93, 12.53], [2.85, 3.02, 12.68], [5.7, 7.05, 12.68], [0.0, 0.9, 12.83], [2.85, 1.12, 12.83], [2.85, 6.05, 14.1], [5.7, 4.03, 14.1], [1.43, 1.01, 14.1], [4.28, 1.01, 14.1], [4.12, 2.91, 14.1], [4.43, 7.16, 14.1], [1.58, 2.91, 14.1], [1.27, 7.16, 14.1], [2.85, 1.12, 15.38], [5.7, 0.9, 15.38], [0.0, 7.05, 15.53], [2.85, 3.02, 15.53], [2.85, 4.93, 15.68], [5.7, 5.15, 15.68], [5.7, 2.02, 16.96], [2.85, 0.0, 16.96], [4.28, 5.04, 16.96], [1.43, 5.04, 16.96], [1.27, 6.95, 16.96], [1.58, 3.13, 16.96], [4.43, 6.95, 16.96], [4.12, 3.13, 16.96], [0.0, 5.15, 18.23], [2.85, 4.93, 18.23], [2.85, 3.02, 18.38], [0.0, 7.05, 18.38], [5.7, 0.9, 18.53], [2.85, 1.12, 18.53], [2.85, 6.05, 19.81], [0.0, 4.03, 19.81], [1.43, 1.01, 19.81], [4.28, 1.01, 19.81], [4.12, 2.91, 19.81], [4.43, 7.16, 19.81], [1.58, 2.91, 19.81], [1.27, 7.16, 19.81], [2.85, 1.12, 21.08], [0.0, 0.9, 21.08], [0.0, 7.05, 21.23], [2.85, 3.02, 21.23], [2.85, 4.93, 21.38], [0.0, 5.15, 21.38], [0.0, 2.01, 22.68], [2.85, 7.98, 22.59], [4.28, 5.05, 22.66], [1.42, 5.04, 22.67], [1.26, 6.92, 22.66], [1.56, 3.14, 22.64], [4.45, 6.94, 22.65], [4.13, 3.13, 22.62], [5.7, 5.11, 23.98], [2.86, 4.92, 23.94], [2.85, 3.05, 24.0], [0.03, 6.98, 24.19], [0.06, 0.93, 24.34], [2.8, 1.15, 24.07], [2.92, 6.02, 25.61], [5.54, 4.1, 25.67], [1.55, 0.88, 25.38], [4.17, 0.89, 25.28], [4.2, 2.75, 25.33], [4.38, 7.21, 25.38], [1.56, 2.99, 25.58], [1.37, 7.16, 25.45], [2.89, 1.1, 26.63], [3.0, 2.98, 26.71], [3.71, 4.64, 26.83], [5.39, 7.82, 39.04], [3.96, 1.78, 37.69], [5.39, 7.82, 36.09], [3.96, 1.78, 34.61], [5.38, 7.81, 33.11], [3.96, 1.79, 31.67], [5.4, 7.81, 30.05], [4.02, 1.83, 28.82], [5.39, 3.79, 39.04], [3.96, 5.81, 37.69], [5.39, 3.79, 36.09], [3.96, 5.81, 34.61], [5.39, 3.8, 33.1], [3.97, 5.82, 31.6], [5.4, 3.87, 30.09], [3.97, 5.94, 28.6], [2.54, 7.82, 39.04], [1.11, 1.78, 37.69], [2.54, 7.82, 36.09], [1.11, 1.78, 34.61], [2.54, 7.81, 33.11], [1.11, 1.75, 31.65], [2.53, 7.83, 30.07], [1.11, 1.87, 28.73], [2.54, 3.79, 39.04], [1.11, 5.81, 37.69], [2.54, 3.79, 36.09], [1.11, 5.81, 34.61], [2.53, 3.8, 33.1], [1.11, 5.82, 31.63], [2.54, 3.85, 30.07], [1.11, 5.82, 28.64]], "largest_force_eV_per_A": 0.041}, "notes_on_the_results": {"warnings": ["MgAl₂O₄'s bare levels, and so the dipole, are those of its partly filled plane, and may be far from a real surface's. So may the line-up, where the crystals hardly bond."]}, "run_times": ["structure search with the learned potential PET-MAD and D3 (130 atoms): 454 s on 16 vCPUs (AMD EPYC).", "r²SCAN+rVV10 potentials and edges of a bulk crystal in our DFT code (14 atoms): 4 s on 16 vCPUs (AMD EPYC).", "HSE06 band edges of a bulk crystal in our DFT code (14 atoms): 11 s on 16 vCPUs (Intel Xeon).", "r²SCAN+rVV10 relaxation of a slab in our DFT code, 3 runs (32 to 130 atoms): 34 to 173 s each on 16 vCPUs (AMD EPYC).", "r²SCAN+rVV10 single point of a slab in our DFT code, 3 runs (32 to 130 atoms): 30 to 259 s each on 16 vCPUs (AMD EPYC, Intel Xeon)."]}